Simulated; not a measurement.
{"material": "Fd-3m YPt₂(110) on Pn-3m Cu₂O(110)", "family": "metals on semiconductors and insulators", "design": {"substrate": "Cu2O", "film": "YPt2", "fit": 1}, "method": "One abrupt interface between two stoichiometric slabs in vacuum, at 0 K, with the film strained to the substrate. Indices are on the axes of each space group's standard setting. Each crystal was relaxed beforehand in r²SCAN+rVV10 in VASP. The learned potential PET-MAD ranked its faces and endings, and with D3 chose the arrangement, and but for magnetic metals and some other magnets set the film's thinning and inner displacements and each slab's far face, which DFT holds as they are. r²SCAN+rVV10 in our DFT code (PAW, 480 eV, dipole correction) relaxed up to 6 Å on each side of the interface, and the same atoms of each slab alone, for up to three pairs of endings. The values are those of the pair with the highest work of separation less the cost of its two cuts, which is the potential's less what the bare slabs gain in DFT. That pair's bare substrate is then looked up in a table, made once beforehand, of the slabs that this library's calculations relaxed for the same cut of that face. The lowest in the same cell and on the same k-mesh is taken, unless one on another mesh, or in a smaller cell that tiles this one, is clearly lower. Any with more paired anions is passed over. The table's slab is run as it stands, in this cell and on this k-mesh, and here it's 0.23 J/m² lower than the search's own. So the work of separation, the substrate's bare levels and the dipole are that slab's. The bare film is the search's own, and may not be its lowest. The field that carries the joined cell's band edges to the interface is still fitted with the search's own slab. Band edges are those of the unstrained bulk crystals in HSE06, plus any spin–orbit shift, lined up by the atoms' potentials in each slab's middle, and followed to the interface along any field there. The spin–orbit shifts of Cu₂O are from r²SCAN in VASP.", "check_against_measurements": {"summary": "The barriers were compared with published measurements on 249 pairs, whatever face was measured and with a pair's two barriers related by its measured gap, and were 0.45 eV off for electrons and 0.53 for holes (root mean square), with the largest misses on wide gaps. Their differences between two substrates under one metal beat predicting none, though for electrons only narrowly without the gaps of over 5 eV, but those between two metals on one substrate didn't: they were 0.44 eV off against 0.38, though 70% of those measured at 0.2 eV or more had the right sign. The works were compared with those of 62 pairs, mostly from liquid drops on ceramics or glass and then raised by 28% (the median by which the solid metals' calculated surface energies exceed their liquids' measured surface tensions), and were 0.76 J/m² too high on average, most of all on nitrides, SiC and diamond, and their differences were worse than predicting none (1.04 against 0.54 J/m²). The dipole is unchecked. Where two metals' barriers were calculated to differ by 0.65 eV or more, the measured difference was typically a third of that, so a ranking of metals is the calculation's, and may not hold in real contacts. The 25 electron barriers that were calculated at 0.6 eV or less, with 1.5 eV or more for holes, were 0.5 eV too low on average. About a fifth of the library was added after this comparison: most of its magnets, ordered alloys and semimetals, every crystal of over 24 atoms, and those with Pr, Nd or a noble gas. Eleven electron barriers with those metals, seven of them Cr's, were then 0.77 eV off, or 0.43 without Cr on BN, which was 2.2 eV too low. Three more were stopped unfinished.", "properties": {"electron barrier": {"bar": "missed, with an error in a change of substrate of 0.63 eV, against a bar of 0.40 and 1.31 for predicting no change", "least_change_taken_as_resolved": "0.65 eV"}, "hole barrier": {"bar": "missed, with an error in a change of substrate of 0.80 eV, against a bar of 0.40 and 1.71 for predicting no change", "least_change_taken_as_resolved": "0.8 eV"}}, "failed": {"a barrier's change between two metals on one substrate": "an error of 0.44 eV, against a bar of 0.40 and 0.38 for predicting no change", "work of separation": "an error in a change of 1.04 J/m², against a bar of 0.45 and 0.54 for predicting no change"}}, "known_limit": "Against measurements of liquid metals on crystals with a gap, this method's works of separation did worse than predicting no change. They are those of ideal, clean faces, and can be many times the measured ones, above all on diamond, SiC and nitrides.", "warnings": ["Nothing tests how far the two crystals would react in time, or whether this interface could be grown. Other faces, endings or oxygen contents can give very different values."], "caution": "Some of these results are doubtful; see the notes after them.", "substrate": {"formula": "Cu2O", "space_group": "Pn-3m", "lattice_lengths_A": [4.24, 4.24, 4.24], "face": "(110)", "cells_in_the_ending": 1, "outer_planes_before_relaxing": "Cu, Cu₂O₂ at 1.5 Å, Cu₂ at 3.0 Å (the cut goes through a plane of Cu₂, and leaves it partly filled, with Cu)", "on_the_relaxed_bare_face": "each element's outermost atom lies at a depth of 0.0 Å for O and 0.4 Å for Cu", "hse06_gap_eV": 1.95, "r2scan_rvv10_gap_without_spin_orbit_coupling_eV": 0.79, "spin_orbit_coupling_included": true, "bare_ionisation_energy_eV": null, "bare_electron_affinity_eV": null}, "film": {"formula": "YPt2", "space_group": "Fd-3m", "lattice_lengths_A": [7.633, 7.633, 7.633], "face": "(110)", "cells_in_the_ending": 1, "outer_planes_before_relaxing": "Y₂Pt₂, Pt₂ at 1.3 Å, Y₂Pt₂ at 2.7 Å", "on_the_relaxed_bare_face": "each element's outermost atom lies at a depth of 0.0 Å for Y and 0.7 Å for Pt", "note": "The lattice lengths are the unstrained crystal's, and the bare levels the strained film's.", "bare_work_function_eV": 2.95}, "fit": "2 cells of YPt₂(110) on 3 of Cu₂O(110), with [001] along [1-11], in 76.3 Å² and 204 atoms; the film is strained by −3.8% and −3.8% in the plane and +3.8% along its normal", "values": {"electron_barrier_eV": 0.46, "hole_barrier_eV": 1.5, "work_of_separation_J_per_m2": 3.33, "shortest_distance_across_A": 2.1, "interface_dipole_eV": null}, "standard_errors": {}, "definitions": {"electron_barrier_eV": "The substrate's conduction edge less the Fermi level.", "hole_barrier_eV": "The Fermi level less the substrate's valence edge.", "work_of_separation_J_per_m2": "The energy to part the interface into two relaxed slabs, with the film still strained.", "shortest_distance_across_A": "The shortest distance between an atom of the substrate and one of the film.", "interface_dipole_eV": "How far joining raises the film's levels against the substrate's, from where a common vacuum level puts them."}, "search": ["the learned potential PET-MAD, with D3's dispersion, relaxed 32 placings of 3 pairs of endings, and has a work of separation of 3.67 J/m² for this one, against its own bare slabs", "Cu₂O ends, before relaxing and in one cell of its face, in Cu, Cu₂O₂ at 1.5 Å, Cu₂ at 3.0 Å (the cut goes through a plane of Cu₂, and leaves it partly filled, with Cu)", "YPt₂ ends, before relaxing and in one cell of its face, in Y₂Pt₂, Pt₂ at 1.3 Å, Y₂Pt₂ at 2.7 Å"], "other_endings": ["with YPt₂ ending in Pt, Y₂Pt₂ at 1.3 Å, Pt₂ at 2.7 Å (the cut goes through a plane of Pt₂, and leaves it partly filled, with Pt), the search's own cells rank 0.80 J/m² behind in the same DFT, and that pair was taken no further", "with YPt₂ ending in Pt₂, Y₂Pt₂ at 1.3 Å, Pt₂ at 2.7 Å, the search's own cells rank 0.90 J/m² behind in the same DFT, and that pair was taken no further"], "bonding": "shortest distance across 2.10 Å (Y–O, the film's atom first); contacts within 1.17 times their covalent radii and 0.7 Å of both atoms' shortest: Y–O 9.2 per nm² at 2.10–2.22 Å, Pt–Cu 22.3 per nm² at 2.45–3.13 Å, Y–Cu 1.3 per nm² at 2.79 Å", "structure": {"cell_A": [[4.24, 5.996, 0.0], [-8.48, 5.996, 0.0], [0.0, 0.0, 50.4]], "symbols": "Cu Cu Cu O O Cu Cu Cu Cu O O Cu Cu Cu Cu O O Cu Cu Cu Cu O O Cu Cu Cu Cu O O Cu Cu Cu Cu O O Cu Cu Cu Cu O O Cu Cu Cu Cu O O Cu Cu Cu Cu O O Cu Cu Cu Cu O O Cu Cu Cu Cu O O Cu Cu Cu Cu O O Cu Cu Cu Cu O O Cu Cu Cu Cu O O Cu Cu Cu Cu O O Cu Cu Cu Cu O O Cu Cu Cu Cu O O Cu Cu Cu Cu O O Cu Cu Cu Cu O O Cu Cu Cu Cu O O Cu Cu Cu Cu O O Cu Cu Cu Cu O O Cu Cu Cu Cu O O Cu Cu Cu Cu O O Cu Pt Pt Y Y Pt Pt Pt Pt Y Y Pt Pt Pt Pt Y Y Pt Pt Pt Pt Y Y Pt Pt Pt Pt Y Y Pt Pt Pt Pt Y Y Pt Pt Pt Pt Y Y Pt Pt Pt Pt Y Y Pt Pt Pt Pt Y Y Pt Pt Pt Pt Y Y Pt Pt", "substrate_atoms": 144, "positions_from_the_learned_potential_A": [[-2.42, 9.0, 7.04], [-5.12, 4.6, 7.86], [-0.88, 7.41, 7.85], [-4.19, 9.0, 7.69], [-1.99, 6.0, 7.72], [-3.1, 6.0, 9.17], [-3.32, 8.99, 9.36], [-1.0, 7.51, 10.71], [-5.24, 4.49, 10.71], [-4.19, 6.0, 10.67], [-2.09, 9.0, 10.74], [-3.18, 8.99, 12.19], [-3.18, 6.0, 12.19], [-5.3, 4.5, 13.69], [-1.06, 7.49, 13.69], [-4.24, 8.99, 13.69], [-2.12, 6.0, 13.69], [-3.18, 6.0, 15.19], [-3.18, 8.99, 15.19], [-1.06, 7.49, 16.69], [-5.3, 4.5, 16.69], [-4.24, 6.0, 16.69], [-2.12, 8.99, 16.69], [-3.18, 8.99, 18.19], [-3.18, 6.0, 18.19], [-5.3, 4.5, 19.69], [-1.06, 7.49, 19.69], [-4.24, 8.99, 19.69], [-2.12, 6.0, 19.69], [-3.18, 6.0, 21.19], [-3.18, 8.99, 21.19], [-1.06, 7.49, 22.69], [-5.3, 4.5, 22.69], [-4.24, 6.0, 22.69], [-2.12, 8.99, 22.69], [-3.18, 8.99, 24.18], [-3.18, 6.0, 24.18], [-5.34, 4.57, 25.66], [-1.03, 7.52, 25.63], [-4.05, 8.96, 25.78], [-2.06, 5.99, 25.62], [-3.11, 6.44, 27.06], [-2.9, 9.16, 27.32], [-0.9, 6.95, 28.04], [-6.67, 5.28, 29.63], [-4.11, 6.93, 28.5], [-2.36, 9.37, 29.13], [1.59, 3.49, 29.65], [1.82, 3.0, 7.04], [-5.12, 10.59, 7.86], [-5.12, 7.41, 7.85], [0.05, 3.0, 7.69], [-6.23, 6.0, 7.72], [-7.34, 6.0, 9.17], [0.92, 3.0, 9.36], [-5.24, 7.51, 10.71], [-5.24, 10.48, 10.71], [-8.43, 6.0, 10.67], [-6.33, 9.0, 10.74], [1.06, 3.0, 12.19], [-7.42, 6.0, 12.19], [3.18, 4.5, 13.69], [-5.3, 7.49, 13.69], [-0.0, 3.0, 13.69], [-6.36, 6.0, 13.69], [-7.42, 6.0, 15.19], [1.06, 3.0, 15.19], [-5.3, 7.49, 16.69], [3.18, 4.5, 16.69], [0.0, 0.0, 16.69], [2.12, 3.0, 16.69], [1.06, 3.0, 18.19], [-7.42, 6.0, 18.19], [3.18, 4.5, 19.69], [-5.3, 7.49, 19.69], [-0.0, 3.0, 19.69], [-6.36, 6.0, 19.69], [-7.42, 6.0, 21.19], [1.06, 3.0, 21.19], [-5.3, 7.49, 22.69], [3.18, 4.5, 22.69], [0.0, 0.0, 22.69], [2.12, 3.0, 22.69], [1.06, 3.0, 24.18], [-7.42, 6.0, 24.18], [-5.22, 10.41, 25.57], [-5.26, 7.54, 25.74], [-0.02, 2.94, 25.64], [-6.41, 6.06, 25.73], [-7.58, 5.87, 27.18], [1.36, 3.01, 26.95], [-5.99, 7.48, 28.35], [-5.28, 10.05, 28.02], [-4.41, 11.63, 28.71], [0.88, 5.23, 29.02], [-2.42, 2.22, 29.9], [-2.42, 3.0, 7.04], [-0.88, 4.6, 7.86], [-0.88, 1.41, 7.85], [-4.19, 3.0, 7.69], [2.24, 6.0, 7.72], [1.14, 6.0, 9.17], [-3.32, 3.0, 9.36], [-1.0, 1.52, 10.71], [-1.0, 4.49, 10.71], [0.05, 6.0, 10.67], [-2.09, 3.0, 10.74], [-3.18, 3.0, 12.19], [1.06, 6.0, 12.19], [-1.06, 4.5, 13.69], [-1.06, 1.5, 13.69], [-4.24, 3.0, 13.69], [2.12, 6.0, 13.69], [1.06, 6.0, 15.19], [-3.18, 3.0, 15.19], [-1.06, 1.5, 16.69], [-1.06, 4.5, 16.69], [-0.0, 6.0, 16.69], [-2.12, 3.0, 16.69], [-3.18, 3.0, 18.19], [1.06, 6.0, 18.19], [-1.06, 4.5, 19.69], [-1.06, 1.5, 19.69], [-4.24, 3.0, 19.69], [2.12, 6.0, 19.69], [1.06, 6.0, 21.19], [-3.18, 3.0, 21.19], [-1.06, 1.5, 22.69], [-1.06, 4.5, 22.69], [-0.0, 6.0, 22.69], [-2.12, 3.0, 22.69], [-3.18, 3.0, 24.18], [1.06, 6.0, 24.18], [-1.03, 4.47, 25.66], [-1.08, 1.44, 25.57], [-4.28, 3.07, 25.66], [2.15, 5.91, 25.65], [1.28, 5.64, 27.27], [-2.95, 2.85, 26.91], [0.06, 1.78, 28.68], [-0.73, 4.27, 28.5], [-0.01, 7.63, 29.57], [-1.69, 2.69, 28.18], [-2.76, 5.84, 29.47], [1.87, 3.9, 43.35], [-2.76, 10.85, 43.36], [3.35, 5.99, 42.3], [-4.24, 8.75, 42.3], [-6.8, 7.37, 42.14], [-0.44, 2.87, 42.14], [-6.76, 5.18, 40.68], [1.64, 3.56, 40.67], [-5.19, 7.41, 39.35], [0.06, 1.33, 39.35], [1.67, 5.87, 39.37], [-4.68, 10.38, 39.37], [1.68, 3.62, 37.97], [-6.8, 5.12, 37.96], [3.29, 5.9, 36.56], [-4.17, 8.83, 36.56], [-6.8, 7.37, 36.57], [-0.44, 2.87, 36.56], [-6.77, 5.15, 35.21], [1.65, 3.53, 35.14], [-5.09, 7.54, 33.56], [0.09, 1.33, 33.75], [1.62, 5.82, 33.89], [-4.69, 10.42, 33.94], [1.87, 3.74, 32.26], [-6.95, 5.17, 32.4], [3.42, 5.84, 30.79], [-4.08, 8.4, 30.12], [-6.71, 7.38, 30.97], [-0.37, 2.83, 31.23], [-2.37, 6.9, 43.35], [1.48, 7.85, 43.36], [-0.89, 8.99, 42.3], [0.0, 5.75, 42.3], [-2.56, 4.37, 42.14], [-4.68, 5.87, 42.14], [-2.52, 2.18, 40.68], [-2.6, 6.56, 40.67], [-0.95, 4.41, 39.35], [-4.18, 4.33, 39.35], [-2.57, 8.87, 39.37], [-0.44, 7.38, 39.37], [-2.56, 6.62, 37.97], [-2.56, 2.12, 37.96], [-0.95, 8.9, 36.56], [0.07, 5.84, 36.56], [-2.56, 4.37, 36.57], [-4.68, 5.87, 36.56], [-2.57, 2.11, 35.2], [-2.59, 6.62, 35.14], [-0.91, 4.43, 33.83], [-4.19, 4.35, 33.82], [-2.54, 8.93, 33.82], [-0.46, 7.39, 33.8], [-2.46, 6.93, 32.12], [-2.54, 1.97, 32.42], [-0.93, 9.08, 30.78], [0.02, 5.89, 30.9], [-2.45, 4.38, 31.43], [-4.66, 5.78, 31.31]], "relaxed_positions_A": [[-2.42, 9.0, 7.04], [-5.12, 4.6, 7.86], [-0.88, 7.41, 7.85], [-4.19, 9.0, 7.69], [-1.99, 6.0, 7.72], [-3.1, 6.0, 9.17], [-3.32, 8.99, 9.36], [-1.0, 7.51, 10.71], [-5.24, 4.49, 10.71], [-4.19, 6.0, 10.67], [-2.09, 9.0, 10.74], [-3.18, 8.99, 12.19], [-3.18, 6.0, 12.19], [-5.3, 4.5, 13.69], [-1.06, 7.49, 13.69], [-4.24, 8.99, 13.69], [-2.12, 6.0, 13.69], [-3.18, 6.0, 15.19], [-3.18, 8.99, 15.19], [-1.06, 7.49, 16.69], [-5.3, 4.5, 16.69], [-4.24, 6.0, 16.69], [-2.12, 8.99, 16.69], [-3.18, 8.99, 18.19], [-3.18, 6.0, 18.19], [-5.3, 4.5, 19.69], [-1.06, 7.49, 19.69], [-4.24, 8.99, 19.69], [-2.12, 6.0, 19.69], [-3.18, 6.0, 21.19], [-3.18, 8.99, 21.19], [-1.06, 7.49, 22.69], [-5.3, 4.5, 22.69], [-4.24, 6.0, 22.69], [-2.12, 8.99, 22.69], [-3.18, 8.99, 24.18], [-3.18, 6.0, 24.18], [-5.38, 4.56, 25.69], [-1.06, 7.51, 25.63], [-4.05, 8.94, 25.78], [-2.07, 5.97, 25.62], [-3.11, 6.44, 27.07], [-2.93, 9.15, 27.35], [-0.89, 6.98, 28.05], [-6.67, 5.25, 29.68], [-4.09, 7.01, 28.5], [-2.34, 9.37, 29.14], [1.55, 3.55, 29.6], [1.82, 3.0, 7.04], [-5.12, 10.59, 7.86], [-5.12, 7.41, 7.85], [0.05, 3.0, 7.69], [-6.23, 6.0, 7.72], [-7.34, 6.0, 9.17], [0.92, 3.0, 9.36], [-5.24, 7.51, 10.71], [-5.24, 10.48, 10.71], [-8.43, 6.0, 10.67], [-6.33, 9.0, 10.74], [1.06, 3.0, 12.19], [-7.42, 6.0, 12.19], [3.18, 4.5, 13.69], [-5.3, 7.49, 13.69], [0.0, 3.0, 13.69], [-6.36, 6.0, 13.69], [-7.42, 6.0, 15.19], [1.06, 3.0, 15.19], [-5.3, 7.49, 16.69], [3.18, 4.5, 16.69], [0.0, 0.0, 16.69], [2.12, 3.0, 16.69], [1.06, 3.0, 18.19], [-7.42, 6.0, 18.19], [3.18, 4.5, 19.69], [-5.3, 7.49, 19.69], [0.0, 3.0, 19.69], [-6.36, 6.0, 19.69], [-7.42, 6.0, 21.19], [1.06, 3.0, 21.19], [-5.3, 7.49, 22.69], [3.18, 4.5, 22.69], [0.0, 0.0, 22.69], [2.12, 3.0, 22.69], [1.06, 3.0, 24.18], [-7.42, 6.0, 24.18], [-5.21, 10.39, 25.58], [-5.3, 7.53, 25.76], [-0.01, 2.94, 25.64], [-6.45, 6.05, 25.76], [-7.6, 5.88, 27.24], [1.33, 3.02, 27.0], [-5.99, 7.5, 28.37], [-5.28, 10.07, 28.01], [-4.39, 11.58, 28.81], [0.64, 5.21, 28.91], [-2.38, 2.17, 29.94], [-2.42, 3.0, 7.04], [-0.88, 4.6, 7.86], [-0.88, 1.41, 7.85], [-4.19, 3.0, 7.69], [2.24, 6.0, 7.72], [1.14, 6.0, 9.17], [-3.32, 3.0, 9.36], [-1.0, 1.52, 10.71], [-1.0, 4.49, 10.71], [0.05, 6.0, 10.67], [-2.09, 3.0, 10.74], [-3.18, 3.0, 12.19], [1.06, 6.0, 12.19], [-1.06, 4.5, 13.69], [-1.06, 1.5, 13.69], [-4.24, 3.0, 13.69], [2.12, 6.0, 13.69], [1.06, 6.0, 15.19], [-3.18, 3.0, 15.19], [-1.06, 1.5, 16.69], [-1.06, 4.5, 16.69], [0.0, 6.0, 16.69], [-2.12, 3.0, 16.69], [-3.18, 3.0, 18.19], [1.06, 6.0, 18.19], [-1.06, 4.5, 19.69], [-1.06, 1.5, 19.69], [-4.24, 3.0, 19.69], [2.12, 6.0, 19.69], [1.06, 6.0, 21.19], [-3.18, 3.0, 21.19], [-1.06, 1.5, 22.69], [-1.06, 4.5, 22.69], [0.0, 6.0, 22.69], [-2.12, 3.0, 22.69], [-3.18, 3.0, 24.18], [1.06, 6.0, 24.18], [-1.04, 4.44, 25.67], [-1.05, 1.43, 25.62], [-4.32, 3.07, 25.64], [2.16, 5.9, 25.64], [1.26, 5.62, 27.24], [-3.06, 2.75, 26.93], [0.04, 1.77, 28.75], [-0.95, 4.21, 28.55], [0.02, 7.67, 29.57], [-1.75, 2.54, 28.15], [-2.7, 5.99, 29.49], [1.88, 3.92, 43.39], [-2.75, 10.87, 43.39], [3.36, 6.01, 42.33], [-4.23, 8.77, 42.33], [-6.8, 7.39, 42.17], [-0.43, 2.9, 42.17], [-6.75, 5.2, 40.71], [1.64, 3.58, 40.7], [-5.18, 7.43, 39.38], [0.07, 1.35, 39.38], [1.67, 5.89, 39.41], [-4.68, 10.4, 39.4], [1.68, 3.64, 38.0], [-6.79, 5.14, 38.0], [3.3, 5.92, 36.6], [-4.17, 8.86, 36.6], [-6.79, 7.39, 36.6], [-0.43, 2.89, 36.6], [-6.77, 5.13, 35.27], [1.66, 3.56, 35.16], [-5.08, 7.57, 33.58], [0.1, 1.38, 33.83], [1.65, 5.84, 33.86], [-4.66, 10.43, 33.93], [1.9, 3.75, 32.22], [-6.89, 5.26, 32.46], [3.46, 5.85, 30.92], [-4.09, 8.47, 30.16], [-6.66, 7.39, 30.92], [-0.34, 2.8, 31.23], [-2.36, 6.92, 43.39], [1.49, 7.87, 43.39], [-0.88, 9.01, 42.33], [0.01, 5.77, 42.33], [-2.56, 4.39, 42.17], [-4.67, 5.89, 42.17], [-2.51, 2.2, 40.71], [-2.6, 6.58, 40.7], [-0.94, 4.43, 39.38], [-4.17, 4.35, 39.38], [-2.57, 8.89, 39.41], [-0.44, 7.4, 39.4], [-2.56, 6.64, 38.0], [-2.55, 2.14, 38.0], [-0.94, 8.92, 36.6], [0.07, 5.86, 36.6], [-2.56, 4.39, 36.6], [-4.67, 5.89, 36.6], [-2.59, 2.11, 35.24], [-2.59, 6.62, 35.14], [-0.91, 4.45, 33.84], [-4.17, 4.39, 33.84], [-2.5, 8.96, 33.79], [-0.45, 7.38, 33.78], [-2.48, 6.93, 32.12], [-2.51, 2.08, 32.5], [-0.94, 9.05, 30.83], [0.07, 5.91, 30.89], [-2.39, 4.4, 31.33], [-4.63, 5.76, 31.25]], "largest_force_eV_per_A": 0.037}, "notes_on_the_results": {"warnings": ["Cu₂O's bare levels, and so the dipole, are those of its partly filled plane, and may be far from a real surface's. So may the line-up, where the crystals hardly bond.", "The joined cell has rearranged, moving an atom of Cu in Cu₂O by 3.6 Å, and another search could end elsewhere.", "The crystals have begun to react or mix, and the values include that. These atoms have lost at least half of their shortest bonds to their own crystal, and are bonded to the other: 2 Cu of Cu₂O (from O to Y), 1 Cu of Cu₂O (from O to Pt) and 1 O of Cu₂O (from Cu to Y).", "Alone, the slab of Cu₂O has rearranged, moving an atom of Cu by 2.7 Å. Its bare levels are that slab's, and the work is measured against it.", "The method joins the film to the table's slab again only where under 0.5 J/m² of work is left, so this joined cell is the search's own, and may not be the lowest. A lower one would have a higher work, and could have another line-up and dipole.", "The comparison with measurements had each search's own bare slabs and joined cell, so it doesn't test a work that is found this way."], "why_null": "Values of bare_ionisation_energy_eV, bare_electron_affinity_eV and interface_dipole_eV that aren't known to be sound are left out."}, "run_times": ["structure search with the learned potential PET-MAD and D3 (204 atoms): 563 s on 16 vCPUs (AMD EPYC).", "r²SCAN+rVV10 potentials and edges of a bulk crystal in our DFT code (6 atoms): 6 s on 16 vCPUs (AMD EPYC).", "HSE06 band edges of a bulk crystal in our DFT code (6 atoms): 9 s on 16 vCPUs (AMD EPYC).", "r²SCAN+rVV10 relaxation of a slab in our DFT code, 7 runs (60 to 204 atoms): 70 to 1,208 s each on 16 vCPUs (AMD EPYC).", "r²SCAN+rVV10 single point of a slab in our DFT code, 3 runs (204 atoms): 449 to 484 s each on 60 vCPUs (AMD EPYC, Intel Xeon).", "r²SCAN+rVV10 single point of a slab in our DFT code, 4 runs (60 to 144 atoms): 74 to 399 s each on 16 vCPUs (AMD EPYC).", "r²SCAN+rVV10 single point of the table's slab in our DFT code (144 atoms): 333 s on 16 vCPUs (AMD EPYC).", "HSE06 band edges of Cu₂O, at listed points and over the zone, in our DFT code (6 atoms): 9 s on 16 vCPUs (AMD EPYC)."]}